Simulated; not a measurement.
{"series": "Core-level shifts of Au in monoclinic ZrO₂", "what_changes": "its site, its partner and the charge", "about": "These values are gathered from the members' own records, and the series may have further members that aren't given here. A pair of members is compared in the methods that have both. The methods disagree on it if two put it in opposite orders, each by more than any stated margin, and it's otherwise too close to tell if one is within that margin. Signs are counted likewise. A percentage is null where the mean size is within the margin. Agreement between methods doesn't show that they're right.", "quantities": [{"quantity": "its Au 4f shift, against the line of Au_Zr(-3) in the same crystal, in eV", "methods_and_checks": ["Each is a ΔSCF shift in VASP, with a whole core hole, on r²SCAN's structure in a cell of 144 sites, and is positive for a higher binding energy. A small v is a vacancy. This method missed its lab check: r²SCAN's shifts of hosts' atoms were a mean 56% off those measured for the same bonds at surfaces, at interfaces and in films, mostly too large at charged defects and too small at neutral ones, and its shifts of guests were 89% off. That of Si–H in silicon had the wrong sign, and no metal's line was checked. Au's PAW file holds its 5s and 5p shells frozen. It wasn't tested, but in our tests on gas molecules such files made W's and Pt's 4f shifts 31 and 4% larger than all-electron ΔSCF's in PySCF."], "members": [{"member": "Au_Zr(+1)", "note": "The Au has 6 O at 1.97 to 2.10 Å. With the hole the lowest empty level lies only 0.10 eV in r²SCAN and 0.06 eV in PBEsol above the highest filled one, at this k-point, and the far atoms feel only part of the charge that they do of a hole in the perfect crystal (69% in PBEsol). So some charge may have fallen towards that hole, or another final state may lie close by, and this shift is less sure.", "r²SCAN": 4.72, "HSE06": 5.41, "PBEsol": 4.4}, {"member": "Au_Zr(-1)", "note": "The Au has 4 O at 1.96 to 2.03 Å.", "r²SCAN": 2.6, "HSE06": 3.01, "PBEsol": 2.41}], "agreement": {"margin": 0.1, "all methods": {"on_each_member's_sign": {"agree": 2, "disagree": 0}, "on_each_pair's_order": {"agree": 1, "disagree": 0}}, "HSE06 against r²SCAN": {"on_each_member's_sign": {"agree": 2, "disagree": 0}, "on_each_pair's_order": {"agree": 1, "disagree": 0}, "mean_difference": 0.55, "mean_absolute_difference_as_percent_of_the_mean_size": 15.0, "mean_absolute_difference_in_changes_between_members_as_percent_of_their_mean_size": 13.2}, "PBEsol against r²SCAN": {"on_each_member's_sign": {"agree": 2, "disagree": 0}, "on_each_pair's_order": {"agree": 1, "disagree": 0}, "mean_difference": -0.255, "mean_absolute_difference_as_percent_of_the_mean_size": 7.0, "mean_absolute_difference_in_changes_between_members_as_percent_of_their_mean_size": 6.1}}}]}